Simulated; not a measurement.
{"property": "segregation of a dopant, solute or vacancy to a planar fault", "host": "Ru", "host_structure": "hcp", "fault": "top of the slip by 1/3[1 -1 0 0] on (0 0 0 1)", "guest": "In on a site of Ru", "series": ["Guests on sites of Ru at the top of the slip by 1/3[1 -1 0 0] on (0 0 0 1) in hcp Ru"], "definition": "A segregation energy is that of the cell with the guest at a site, less that with it at the reference, 9.7 Å from the fault's middle. A negative one means that the fault binds the guest. The crystal has slipped by 0.56 of the vector, where its energy is highest, so a negative one lowers the barrier to slip.", "method": "r²SCAN, with plane waves and PAW, in a fixed periodic cell of 120 sites, in which the faults lie 21 Å apart and the guest 9.4 Å from its images. The learned potential PET-MAD, which knows no charge, relaxed 15 starts, with the guest or its neighbours pushed off each site. r²SCAN relaxed every atom, from each ideal site, keeping each start's symmetry, with each atomic plane's centre held sideways. The plane waves faded out smoothly about a cutoff of 450 eV, with Gaussian smearing of 0.2 eV, and energies are taken to zero width. It was relaxed on 4×4×1 k-points, and its energy is on 7×7×2. The DFT code's search for lower electronic states ran on each final structure, on the coarser mesh, and included magnetic ones. PBEsol and RPBE repeated the main sites as single points on r²SCAN's structures, at 360 and 360 eV. The structures were scaled by 0.996 for PBEsol and 1.011 for RPBE, which brings the pure host to that functional's own volume. There is no spin–orbit coupling, and no vibration or temperature. Neighbours are listed out to 3.22 Å, or to 1.22 times the nearest one's distance if that is more.", "known_errors": "These segregation energies haven't been checked against measurements. Wider or longer cells, or denser k-meshes, moved the energies of ten substitutional solutes in nonmagnetic elemental metals by 0.005 eV (5%) on average, and at most by 0.02. Larger cells weren't tried in compounds. A search with three times the starts and no symmetry changed one of 13 cases drawn at random, none of them an interstitial, by over 0.01 eV. That was Ni in TiN, by 0.06, which can leave its site in several directions. A metal's expansion is an estimate, corrected by the finer mesh's stress and a guessed stiffness, and can differ by 0.05 Å from its relaxed structure's.", "doubts": ["Some of these results are doubtful; see the notes after them."], "segregation_energy_on_the_site_nearest_the_fault's_middle_eV": {"r2SCAN": -0.857, "PBEsol": -0.843, "RPBE": -0.806}, "agreement": "The methods agree on the sign. They span 0.051, or 6% of their mean size.", "sites": [{"height_ang": -1.15, "segregation_energy_eV": {"r2SCAN": -0.857, "PBEsol": -0.843, "RPBE": -0.806}, "r2SCAN": {"without_the_guest": {"neighbours_ang": "3 Ru at 2.618, 2 Ru at 2.673, 6 Ru at 2.704, 1 Ru at 3.219", "bader_charge_e": -0.02}, "neighbours_ang": "2 Ru at 2.695, 2 Ru at 2.748, 1 Ru at 2.766, 4 Ru at 2.796, 2 Ru at 2.801, 1 Ru at 3.181, 1 Ru at 3.250", "move_off_the_site_ang": 0.09, "bader_charge_e": 0.55, "segregation_on_the_coarser_mesh_eV": -0.809}}, {"height_ang": -3.25, "segregation_energy_eV": {"r2SCAN": 0.067, "PBEsol": 0.085, "RPBE": 0.06}, "r2SCAN": {"without_the_guest": {"neighbours_ang": "3 Ru at 2.618, 3 Ru at 2.633, 6 Ru at 2.704", "bader_charge_e": 0.02}, "neighbours_ang": "2 Ru at 2.726, 2 Ru at 2.741, 4 Ru at 2.755, 1 Ru at 2.767, 3 Ru at 2.775", "move_off_the_site_ang": 0.09, "bader_charge_e": 0.59, "segregation_on_the_coarser_mesh_eV": 0.075}}, {"height_ang": -5.37, "segregation_energy_eV": {"r2SCAN": 0.051}, "r2SCAN": {"without_the_guest": {"neighbours_ang": "3 Ru at 2.633, 3 Ru at 2.654, 6 Ru at 2.704", "bader_charge_e": 0.0}, "neighbours_ang": "4 Ru at 2.722, 2 Ru at 2.731, 2 Ru at 2.757, 4 Ru at 2.763", "move_off_the_site_ang": 0.03, "bader_charge_e": 0.58, "segregation_on_the_coarser_mesh_eV": 0.083}}, {"height_ang": -7.52, "segregation_energy_eV": {"r2SCAN": -0.12}, "r2SCAN": {"without_the_guest": {"neighbours_ang": "3 Ru at 2.643, 3 Ru at 2.654, 6 Ru at 2.704", "bader_charge_e": -0.01}, "neighbours_ang": "6 Ru at 2.729, 6 Ru at 2.765", "move_off_the_site_ang": 0.01, "bader_charge_e": 0.57, "segregation_on_the_coarser_mesh_eV": -0.106}}, {"height_ang": 9.65, "role": "the reference", "stands_at_eV": 0.0, "r2SCAN": {"without_the_guest": {"neighbours_ang": "3 Ru at 2.636, 3 Ru at 2.643, 6 Ru at 2.704", "bader_charge_e": 0.0}, "neighbours_ang": "6 Ru at 2.726, 6 Ru at 2.758", "move_off_the_site_ang": 0.01, "bader_charge_e": 0.58}}], "change_in_the_fault's_energy_for_each_percent_of_those_sites_mJ_per_m2": {"about": "It's an estimate for dilute guests spread at random, with no segregation. One part sums the energies on the 6 atomic planes of Ru nearest the fault, and is uncertain by about 18.2, from the reference alone. The other is from the fault's own stress, as each per cent changes the lattice by +0.139%, taken as alike along all axes.", "r2SCAN": -36.1, "its_parts": {"from_the_sites": -37.3, "from_the_lattice": 1.3}}, "relaxation_volume_at_the_reference_from_the_cell's_pressure_r2SCAN_ang3": 5.6, "clean_fault_r2SCAN": {"energy_mJ_per_m2": 1026, "expansion_along_the_normal_ang": 0.11, "volume_for_each_site_ang3": 13.57}, "perfect_crystal_r2SCAN": {"space_group": "P6_3/mmc (194)", "unstrained_cell_to_which_the_indices_refer": {"a_ang": 2.704, "b_ang": 2.704, "c_ang": 4.263, "alpha": 90.0, "beta": 90.0, "gamma": 120.0}, "bulk_modulus_at_fixed_shape_and_sites_GPa": 338}, "structures_r2SCAN": {"about": "The atoms are those nearest the guest, in Å from it, with z along the fault's normal.", "cell_ang": [[8.113, -4.684, 0.0], [0.0, 9.368, 0.0], [0.0, 0.874, 21.427]], "at_a_height_of_-1.15_ang": ["In 0.000 0.000 0.000", "Ru -1.416 0.090 2.291", "Ru 1.416 0.090 2.291", "Ru -1.367 -0.804 -2.244", "Ru 1.367 -0.804 -2.244", "Ru 0.000 1.589 -2.264", "Ru 1.403 2.417 -0.057", "Ru -1.403 2.417 -0.057", "Ru -1.385 -2.430 -0.058", "Ru 1.385 -2.430 -0.058", "Ru 2.799 -0.021 -0.092", "Ru -2.799 -0.021 -0.092", "Ru 0.000 -2.262 2.237", "Ru 0.000 2.392 2.200", "Ru 2.686 1.545 -2.183", "Ru -2.686 1.545 -2.183", "Ru 0.000 -3.122 -2.203", "Ru -2.705 -2.250 2.230", "Ru 2.705 -2.250 2.230", "Ru 2.716 2.415 2.227", "Ru -2.716 2.415 2.227", "Ru 0.000 -0.007 -4.316", "Ru 0.000 0.866 4.326", "Ru 4.049 0.090 2.225", "Ru -4.049 0.090 2.225", "Ru 4.056 2.324 -0.094", "Ru -4.056 2.324 -0.094", "Ru 0.000 4.674 -0.131", "Ru -1.355 3.893 -2.215", "Ru 4.055 -0.796 -2.212"], "at_the_reference": ["In 0.000 0.000 0.000", "Ru 1.385 0.798 -2.206", "Ru 0.000 -1.600 -2.204", "Ru -1.385 0.798 -2.206", "Ru 1.380 0.796 2.214", "Ru 0.000 -1.593 2.214", "Ru -1.380 0.796 2.214", "Ru 1.373 2.391 0.010", "Ru -1.373 2.391 0.010", "Ru 2.759 -0.007 0.011", "Ru -1.384 -2.387 0.013", "Ru 1.384 -2.387 0.013", "Ru -2.759 -0.007 0.011", "Ru -2.701 -1.559 -2.122", "Ru 2.701 -1.559 -2.122", "Ru 0.000 3.120 -2.123", "Ru 0.000 3.118 2.136", "Ru -2.700 -1.559 2.137", "Ru 2.700 -1.559 2.137", "Ru 0.000 -0.002 -4.265", "Ru 0.000 -0.001 4.267", "Ru -2.708 3.123 -2.131", "Ru -1.352 -3.907 -2.133", "Ru 1.352 -3.907 -2.133", "Ru 2.708 3.125 2.147", "Ru -2.708 3.125 2.147", "Ru 1.352 -3.909 2.148", "Ru 0.000 -4.681 0.013", "Ru 4.055 2.340 0.012", "Ru -4.055 2.340 0.012"]}, "notes_on_the_results": {"doubts": ["The two farthest sites differ by 0.120 eV, or 14% of the largest energy near the fault, so the reference is that uncertain."]}, "run_times": ["r²SCAN relaxation of the perfect crystal, in the DFT code (2 atoms): 19 s on 8 vCPUs (AMD EPYC).", "r²SCAN single points of the perfect crystal, in the DFT code (10 atoms): 38 s on 8 vCPUs (AMD EPYC).", "r²SCAN relaxations and single points along a slip, in the DFT code, 2 runs (10 atoms): 110 to 1,107 s each on 16 vCPUs (AMD EPYC).", "a search of a guest's sites and forms on the learned potential PET-MAD (120 atoms): 80 s on 16 vCPUs (AMD EPYC).", "r²SCAN runs of the wide cell without a guest, in the DFT code, 2 runs (120 atoms): 135 to 1,197 s each on 16 vCPUs (AMD EPYC, Intel Xeon).", "r²SCAN relaxation and single point of a guest at one site, in the DFT code, 5 runs (120 atoms): 1,965 to 3,199 s each on 16 vCPUs (AMD EPYC, Intel Xeon).", "PBEsol search for the perfect crystal's volume, in the DFT code (2 atoms): 7 s on 8 vCPUs (AMD EPYC).", "PBEsol single points on r²SCAN's structures, in the DFT code, 3 runs (120 atoms): 780 to 978 s each on 16 vCPUs (AMD EPYC).", "RPBE search for the perfect crystal's volume, in the DFT code (2 atoms): 9 s on 8 vCPUs (AMD EPYC).", "RPBE single points on r²SCAN's structures, in the DFT code, 3 runs (120 atoms): 852 to 904 s each on 16 vCPUs (AMD EPYC)."]}